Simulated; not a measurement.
{"material": "amorphous Ge₃₄Te₅₆.₁Se₉.₉", "family": "chalcogenide glasses", "design": {"Ge": 34, "As": 0, "Sb": 0, "Si": 0, "Ga": 0, "chalcogens": {"Te": 85, "Se": 15}}, "nominal_atomic_percent": {"Ge": 34, "Te": 56.1, "Se": 9.9}, "method": "One small cell of this glass, which a learned potential quenched from the melt. r²SCAN-D3 in the DFT code relaxed the atoms without spin, in a cell whose volume the potential had set, and HSE06 was run on the result. A gap lies between a cell's highest filled and lowest empty levels at Γ. The gap without tail states leaves about four orbitals per hundred atoms out of each band. The formation energy is from the elements' crystals, with no correction. The quench is many orders of magnitude faster than any real melt's, and the glass has no hydrogen or pores, so a deposited film may be denser or lighter. This composition may crystallise or unmix when it is really melted. In tests r²SCAN-D3 lowered the potential's resting cells by 20 to 75 meV/atom, so the potential's structures are approximate.", "check_against_measurements": "None of these values has been checked against measurements.", "atoms_in_the_cell": {"Ge": 28, "Se": 8, "Te": 46}, "shows_crystalline_order": false, "formation_energy_ev_per_atom": 0.037, "r2scan_gap_ev": 0.381, "r2scan_gap_without_tail_states_ev": 0.907, "hse06_gap_ev": 0.594, "hse06_gap_without_tail_states_ev": 1.24, "relaxation": {"converged": true, "steps": 18, "energy_change_ev": -2.769, "largest_force_left_ev_per_angstrom": 0.06}, "structure_from_the_learned_potential": {"cubic_cell_side_angstrom": 14.019, "positions_angstrom": {"Ge": [[12.22, 9.751, 10.348], [8.012, 2.464, 11.314], [12.731, 10.606, 13.974], [2.448, 13.849, 11.368], [12.733, 11.356, 6.68], [11.947, 3.12, 12.591], [0.578, 8.811, 0.079], [2.354, 5.46, 5.756], [6.475, 10.661, 3.141], [2.483, 9.928, 10.948], [4.574, 8.65, 10.185], [11.617, 3.808, 2.445], [10.019, 5.441, 3.694], [5.396, 3.837, 4.525], [2.564, 1.38, 3.478], [11.681, 0.11, 1.032], [6.196, 13.187, 10.056], [10.741, 3.555, 9.386], [0.861, 13.98, 13.323], [6.092, 4.671, 8.918], [8.054, 7.796, 1.8], [3.304, 8.912, 3.57], [11.198, 6.879, 13.863], [0.269, 11.786, 3.086], [8.353, 1.543, 1.172], [5.039, 9.165, 0.032], [5.963, 6.399, 4.42], [12.081, 8.368, 6.925]], "Se": [[7.76, 5.393, 2.589], [11.101, 10.049, 5.53], [0.07, 9.577, 7.504], [6.781, 2.328, 13.336], [7.471, 8.713, 4.103], [6.73, 10.711, 0.766], [13.033, 12.61, 12.617], [4.22, 11.101, 3.772]], "Te": [[3.611, 0.536, 5.72], [0.395, 2.747, 4.114], [10.097, 4.169, 0.171], [12.675, 4.784, 10.743], [11.594, 12.725, 8.587], [6.217, 7.954, 12.089], [9.104, 4.265, 6.328], [4.336, 2.927, 2.245], [8.34, 11.93, 10.89], [0.714, 9.144, 3.13], [9.096, 11.296, 8.346], [3.589, 6.368, 9.232], [4.3, 7.299, 1.746], [3.717, 7.738, 5.926], [6.144, 9.496, 8.227], [2.354, 2.087, 10.062], [5.029, 12.005, 8.016], [7.909, 12.589, 4.077], [0.411, 5.523, 7.504], [1.639, 12.041, 9.656], [7.261, 6.309, 6.941], [2.826, 10.6, 13.507], [13.795, 0.861, 8.49], [7.521, 2.374, 5.03], [1.584, 5.102, 3.27], [6.862, 1.517, 9.131], [2.015, 13.36, 1.721], [3.801, 3.309, 6.608], [10.654, 1.467, 3.233], [10.741, 7.797, 2.389], [6.343, 0.298, 2.616], [11.763, 11.632, 2.242], [10.695, 9.598, 12.67], [12.592, 6.232, 5.562], [10.503, 1.374, 11.169], [9.314, 13.432, 13.976], [4.114, 3.355, 11.857], [0.092, 13.083, 5.335], [0.406, 8.279, 11.207], [8.232, 5.009, 10.67], [10.79, 7.811, 9.09], [11.916, 2.417, 7.196], [13.728, 6.205, 0.324], [0.099, 2.43, 13.885], [2.618, 5.708, 11.773], [4.835, 13.33, 12.273]]}}, "structure_relaxed_by_dft": {"cubic_cell_side_angstrom": 14.019, "positions_angstrom": {"Ge": [[12.214, 9.726, 10.522], [8.174, 2.515, 11.443], [13.114, 10.25, 0.224], [2.296, 13.904, 11.181], [12.457, 11.584, 6.942], [11.94, 3.262, 12.617], [1.016, 8.41, 0.079], [2.523, 5.34, 6.016], [6.697, 10.735, 2.914], [2.304, 10.034, 10.947], [4.393, 8.974, 10.019], [11.556, 3.662, 2.683], [9.651, 5.094, 3.608], [5.206, 3.561, 4.449], [2.549, 1.268, 3.165], [12.279, 13.874, 1.509], [6.243, 13.581, 10.041], [10.424, 3.868, 9.338], [0.812, 13.918, 13.269], [5.714, 4.222, 9.535], [7.958, 7.694, 1.764], [3.637, 8.899, 3.41], [11.07, 6.655, 0.003], [0.608, 11.585, 3.57], [8.945, 1.179, 1.167], [5.117, 9.437, 13.89], [5.566, 6.029, 4.194], [11.929, 8.442, 7.015]], "Se": [[7.461, 5.318, 2.564], [10.754, 10.233, 5.858], [13.879, 9.739, 7.569], [7.144, 1.496, 13.278], [7.334, 8.753, 3.952], [6.923, 10.864, 0.547], [13.208, 12.227, 12.764], [4.367, 11.154, 3.335]], "Te": [[3.833, 0.051, 5.113], [0.464, 2.726, 3.904], [9.956, 3.693, 0.396], [12.155, 5.273, 10.95], [11.204, 12.815, 8.852], [6.219, 8.46, 11.768], [8.954, 4.709, 6.171], [4.37, 2.772, 2.018], [8.121, 12.069, 10.927], [1.056, 9.011, 3.06], [8.992, 11.102, 8.495], [3.73, 6.605, 9.126], [4.578, 7.379, 1.454], [3.637, 7.859, 5.83], [5.778, 10.047, 8.04], [2.009, 2.195, 9.997], [4.979, 12.631, 7.995], [8.266, 12.473, 3.961], [0.386, 5.852, 7.492], [1.399, 12.062, 9.592], [6.74, 6.333, 6.597], [3.02, 10.892, 13.283], [13.558, 1.041, 8.15], [7.556, 2.305, 4.771], [1.571, 5.194, 3.547], [7.242, 1.806, 9.066], [2.011, 13.209, 1.576], [3.613, 2.648, 6.343], [10.744, 1.16, 3.405], [10.592, 7.44, 2.723], [6.689, 0.402, 2.74], [12.181, 11.268, 2.556], [10.911, 9.308, 13.073], [12.712, 6.569, 5.418], [10.664, 1.627, 10.968], [10.191, 13.343, 13.942], [4.085, 3.271, 11.7], [0.101, 13.384, 5.915], [0.445, 8.227, 11.19], [7.642, 5.043, 11.325], [10.856, 7.674, 9.275], [11.749, 2.889, 7.213], [13.642, 6.103, 0.414], [0.054, 2.344, 13.877], [2.68, 5.734, 11.545], [4.735, 13.997, 12.143]]}}, "run_times": ["a learned potential's quench at 0.5 K/ps in LAMMPS, 4 melts to a run, 4 runs (399 to 401 atoms): 4,118 to 7,429 s each on 4 vCPUs (AMD EPYC, Intel Xeon).", "a learned potential's quench of 6 small cells in LAMMPS (80 atoms): 172 s on 4 vCPUs (AMD EPYC).", "r²SCAN-D3 relaxation, 6 runs (79 to 82 atoms): 174 to 357 s each on 16 vCPUs (AMD EPYC, Intel Xeon).", "r²SCAN-D3 single point, 6 runs (79 to 82 atoms): 8 to 36 s each on 16 vCPUs (AMD EPYC, Intel Xeon).", "HSE06 single point, 6 runs (79 to 82 atoms): 26 to 83 s each on 16 vCPUs (AMD EPYC, Intel Xeon)."]}